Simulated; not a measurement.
{"series": "Core-level shifts of F in bixbyite Sc₂O₃", "what_changes": "its site, its partner and the charge", "about": "These values are gathered from the members' own records, and the series may have further members that aren't given here. A pair of members is compared in the methods that have both. The methods disagree on it if two put it in opposite orders, each by more than any stated margin, and it's otherwise too close to tell if one is within that margin. Signs are counted likewise. A percentage is null where the mean size is within the margin. Agreement between methods doesn't show that they're right.", "quantities": [{"quantity": "its F 1s shift, against the line of F_O(+1) in the same crystal, in eV", "methods_and_checks": ["Each is a ΔSCF shift in VASP, with a whole core hole, on r²SCAN's structure in a cell of 160 sites, and is positive for a higher binding energy. A small v is a vacancy. This method missed its lab check: r²SCAN's shifts of hosts' atoms were a mean 56% off those measured for the same bonds at surfaces, at interfaces and in films, mostly too large at charged defects and too small at neutral ones, and its shifts of guests were 89% off. That of Si–H in silicon had the wrong sign, and no metal's line was checked."], "members": [{"member": "Al_Sc–F_O(+1)", "note": "The F has 3 Sc at 2.16 to 2.27 Å, 1 Al at 2.29 Å and 5 O at 2.60 to 2.75 Å. The site of Sc that holds Al is of kind 1 of 2, which has 6 O at 2.12 Å in the perfect crystal.", "r²SCAN": -0.31, "HSE06": -0.36, "PBEsol": -0.27}, {"member": "Al_Sc–F_O(-1)", "note": "The F has 1 Al at 1.94 Å, 3 Sc at 2.19 to 2.32 Å and 1 O at 2.49 Å. The site of Sc that holds Al is of kind 1 of 2, which has 6 O at 2.12 Å in the perfect crystal.", "r²SCAN": -0.75, "HSE06": -0.94, "PBEsol": -0.63}, {"member": "F_O(-1)", "note": "The F has 4 Sc at 2.14 to 2.60 Å and 4 O at 2.67 to 2.76 Å.", "r²SCAN": -0.86, "HSE06": -0.9, "PBEsol": -0.84}, {"member": "F_O–F_O(-2), its first F", "note": "The F has 3 Sc at 2.13 to 2.19 Å, 1 F at 2.38 Å and 3 O at 2.40 to 2.74 Å.", "r²SCAN": -2.42, "HSE06": -2.58, "PBEsol": -2.21}, {"member": "F_O–F_O(-2), its second F", "note": "The F has 3 Sc at 2.04 to 2.19 Å, 1 F at 2.38 Å and 2 O at 2.59 to 2.64 Å.", "r²SCAN": -1.36, "HSE06": -1.4, "PBEsol": -1.29}, {"member": "F_O–F_O(0), its first F", "note": "The F has 3 Sc at 2.06 to 2.21 Å, 1 F at 2.35 Å and 2 O at 2.39 to 2.62 Å.", "r²SCAN": -1.68, "HSE06": -1.78, "PBEsol": -1.52}, {"member": "F_O–F_O(0), its second F", "note": "The F has 4 Sc at 2.06 to 2.66 Å, 1 F at 2.35 Å and 2 O at 2.59 to 2.66 Å.", "r²SCAN": -0.76, "HSE06": -0.79, "PBEsol": -0.7}, {"member": "F_O–H_i(0)", "note": "The F has 4 Sc at 2.16 to 2.47 Å and 5 O at 2.68 to 2.76 Å.", "r²SCAN": -0.51, "HSE06": -0.53, "PBEsol": -0.5}, {"member": "F_O–Mg_Sc(0)", "note": "The F has 3 Sc at 2.17 to 2.28 Å, 1 Mg at 2.20 Å and 5 O at 2.68 to 2.76 Å. The site of Sc that holds Mg is of kind 1 of 2, which has 6 O at 2.12 Å in the perfect crystal.", "r²SCAN": -0.45, "HSE06": -0.51, "PBEsol": -0.42}, {"member": "F_O–N_O(0)", "note": "The F has 4 Sc at 2.15 to 2.33 Å and 4 O at 2.71 to 2.76 Å.", "r²SCAN": -0.39, "HSE06": -0.43, "PBEsol": -0.37}, {"member": "F_O–Zr_Sc(-2)", "note": "The F has 3 Sc at 2.15 to 2.28 Å, 1 Zr at 2.62 Å and 4 O at 2.68 to 2.77 Å. The site of Sc that holds Zr is of kind 2 of 2, which has 6 O at 2.08 to 2.16 Å in the perfect crystal.", "r²SCAN": -1.33, "HSE06": -1.41, "PBEsol": -1.28}, {"member": "F_O–Zr_Sc(0)", "note": "The F has 3 Sc at 2.14 to 2.27 Å, 1 Zr at 2.64 Å and 4 O at 2.66 to 2.76 Å. The site of Sc that holds Zr is of kind 2 of 2, which has 6 O at 2.08 to 2.16 Å in the perfect crystal.", "r²SCAN": -0.68, "HSE06": -0.73, "PBEsol": -0.65}, {"member": "F_O–v_O(+1)", "note": "The F has 4 Sc at 2.18 to 2.30 Å and 5 O at 2.69 to 2.75 Å.", "r²SCAN": -0.1, "HSE06": -0.12, "PBEsol": -0.1}, {"member": "F_O–v_O(-1)", "note": "The F has 4 Sc at 2.14 to 2.55 Å and 4 O at 2.67 to 2.76 Å.", "r²SCAN": -0.84, "HSE06": -0.89, "PBEsol": -0.8}, {"member": "F_O–v_O(-3)", "note": "The F has 4 Sc at 2.15 to 2.53 Å and 5 O at 2.69 to 2.78 Å.", "r²SCAN": -1.5, "HSE06": -1.58, "PBEsol": -1.44}, {"member": "F_O–v_Sc(-2)", "note": "The F has 3 Sc at 2.11 to 2.24 Å and 2 O at 2.63 to 2.65 Å. The empty site of Sc is of kind 1 of 2, which has 6 O at 2.12 Å in the perfect crystal.", "r²SCAN": -1.37, "HSE06": -1.42, "PBEsol": -1.29}], "agreement": {"margin": 0.1, "all methods": {"on_each_member's_sign": {"agree": 15, "disagree": 0, "too_close_to_tell": 1}, "on_each_pair's_order": {"agree": 104, "disagree": 0, "too_close_to_tell": 16}}, "HSE06 against r²SCAN": {"on_each_member's_sign": {"agree": 15, "disagree": 0, "too_close_to_tell": 1}, "on_each_pair's_order": {"agree": 105, "disagree": 0, "too_close_to_tell": 15}, "mean_difference": -0.0662, "mean_absolute_difference_as_percent_of_the_mean_size": 6.9, "mean_absolute_difference_in_changes_between_members_as_percent_of_their_mean_size": 7.1}, "PBEsol against r²SCAN": {"on_each_member's_sign": {"agree": 15, "disagree": 0, "too_close_to_tell": 1}, "on_each_pair's_order": {"agree": 106, "disagree": 0, "too_close_to_tell": 14}, "mean_difference": 0.0625, "mean_absolute_difference_as_percent_of_the_mean_size": 6.5, "mean_absolute_difference_in_changes_between_members_as_percent_of_their_mean_size": 8.8}}}]}